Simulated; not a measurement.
{"formula": "Fr2PCl5", "space_group": "I4mm", "property": "band gap", "method": {"name": "HSE06, without phonons or spin–orbit coupling, but for the values that name the coupling", "program": "dft", "known_error": "In our tests on 150 semiconductors to which it gave 1 to 4 eV, HSE06 missed the measured gap by 0.3 eV on average, and was up to about 1 eV too narrow in ionic ones."}, "notes": ["The change that spin–orbit coupling makes to the gap is from HSE06 made self-consistent with it.", "Coordinates of k are in the reciprocal axes of the conventional cell.", "The remaining notes are on the crystal's structure and ground state.", "Nearly all the compounds of Fr from which the hull is built are copies of like elements' compounds, so a missing competing phase is likelier than usual."], "values": {"band_gap_eV": 3.94, "gap_type": "indirect", "valence_top_at": "zone-boundary point k = (0.5, 0.5, 0.5)", "conduction_bottom_at": "zone-boundary point k = (0.5, 0, 0.5)", "least_direct_gap_eV": 4.11, "least_direct_gap_at": "zone-boundary point k = (0.5, 0, 0.5)", "band_gap_with_spin_orbit_eV": 3.94, "least_direct_gap_with_spin_orbit_eV": 4.11}, "structure": {"cell": {"a": 7.63, "c": 9.434}, "sites": [["Fr", "4b", 0, 0.5, 0], ["P", "2a", 0, 0, 0.2426], ["Cl", "2a", 0, 0, 0.0208], ["Cl", "8c", 0.225, 0.225, 0.2497]], "relaxed_in": "r²SCAN+rVV10", "starting_structure": "a guess, made by putting other elements into another crystal's structure, with its cell estimated from like compounds, by learned potentials and a fit to DFT's volumes"}, "ground_state": {"method": "r²SCAN+rVV10", "program": "dft", "energy_above_hull_meV_per_atom": 34, "band_gap_eV": 3.21, "band_gap_with_spin_orbit_eV": 3.2, "magnetic_order": "none"}, "run_times": {"this_property": ["HSE06 single point with band energies, 2 runs (8 atoms): 11 s (16 k-points, bands at 2 k-points) and 14 s (3×3×3 k-mesh, bands at 4 k-points) on 16 vCPUs (Intel Xeon).", "HSE06+SOC single point with band energies (8 atoms, 16 k-points, bands at 2 k-points): 3.8 min on 32 vCPUs (Intel Xeon).", "Together these used 2.1 vCPU-hours."]}}